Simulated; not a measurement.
{"formula": "Fr2PtSb2", "space_group": "Cmcm", "property": "orbital make-up of the electronic states", "method": {"name": "r²SCAN+rVV10, with Löwdin's projections of the states", "program": "our DFT code", "known_error": "In our tests on 61 crystals, our DFT code and VASP agreed within 0.05 eV on a centre and 1 point on a share nine times in ten, but another choice of orbitals often changes a share by 10 to 60% of itself, and typically moves a centre by 0.1 eV, or by 0.3 for an early metal's d and 0.7 for a metal's p."}, "notes": ["Our DFT code projects the states on free atoms' orbitals, made orthogonal by Löwdin's method, and our own script averages over energy, so counts and shares are approximate.", "A shell's centre is the mean energy of the middle 80% of its filled states, over all its element's atoms, and its marks are the means around their 10% and 90% points. Its count includes its share of the bonds, so a formally empty shell has one too.", "Energies are from the valence-band top, and states are counted down to −12 eV, or −17 for Sb 5s and Sb 5p. A shell may have gaps between its marks, so its centre is a mean and needn't be a level. Weight in a distant band can pull a mark far out, and the centre too.", "The shares of the highest filled and the lowest empty state are means over any states that are degenerate with them. Those within 0.3 eV can differ, since a flatter band nearby can outweigh that state.", "The rest of the states lies in shells that aren't named, such as most elements' outer s, or in no orbital, as between the atoms. Most metals' empty p shells aren't projected on, so their neighbours' counts and shares take in part of that weight.", "These states are calculated without spin–orbit coupling, which would split Pt 5d and Sb 5p.", "The remaining notes are on the crystal's structure and ground state.", "Nearly all the compounds of Fr from which the hull is built are copies of like elements' compounds, so a missing competing phase is likelier than usual.", "Without spin–orbit coupling, a narrow gap in r²SCAN+rVV10 of a compound of Sb, Te, Hg or Tl can be too wide as well as too narrow."], "structure": {"cell": {"a": 7.619, "b": 15.143, "c": 6.943}, "sites": [["Fr", "4c", 0, 0.199, 0.25], ["Fr", "4c", 0, 0.6046, 0.25], ["Pt", "4a", 0, 0, 0], ["Sb", "8g", 0.184, 0.9039, 0.25]], "relaxed_in": "r²SCAN+rVV10", "starting_structure": "a guess, made by putting other elements into another crystal's structure, with its cell estimated from like compounds, by learned potentials and a fit to DFT's volumes"}, "values": {"filled_shells": {"Pt 5d": {"electrons_per_atom": 9.2, "centre_eV": -2.09, "lower_mark_eV": -4.0, "upper_mark_eV": -0.5}, "Sb 5s": {"electrons_per_atom": 1.7, "centre_eV": -8.65, "lower_mark_eV": -10.8, "upper_mark_eV": -4.8}, "Sb 5p": {"electrons_per_atom": 3.8, "centre_eV": -1.91, "lower_mark_eV": -5.2, "upper_mark_eV": -0.2}}, "shares_within_0.3_eV_of_the_valence_band_top_percent": {"Sb 5p": 52, "Pt 5d": 38, "Sb 5s": 1, "the rest": 9}, "shares_within_0.3_eV_of_the_conduction_band_bottom_percent": {"Sb 5p": 69, "Pt 5d": 6, "Sb 5s": 3, "the rest": 22}, "shares_of_the_highest_filled_state_percent": {"Sb 5p": 76, "Pt 5d": 18, "the rest": 6}, "shares_of_the_lowest_empty_state_percent": {"Sb 5p": 70, "Pt 5d": 6, "the rest": 24}}, "ground_state": {"method": "r²SCAN+rVV10", "program": "our DFT code", "energy_above_hull_meV_per_atom": 0, "magnetic_order": "none"}, "run_times": {"this_property": ["Our DFT code, r²SCAN+rVV10 single point with density of states (10 atoms, 4×4×4 k-mesh, 8×8×8 k-mesh for the density of states): 71 s on 16 vCPUs (Intel Xeon)."]}}